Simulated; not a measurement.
{"formula": "Ca3PBr3", "space_group": "I4_132", "property": "orbital make-up of the electronic states", "method": {"name": "r²SCAN+rVV10, with Löwdin's projections of the states", "program": "our DFT code", "known_error": "In our tests on 61 crystals, our DFT code and VASP agreed within 0.05 eV on a centre and 1 point on a share nine times in ten, but another choice of orbitals often changes a share by 10 to 60% of itself, and typically moves a centre by 0.1 eV, or by 0.3 for an early metal's d and 0.7 for a metal's p."}, "notes": ["Our DFT code projects the states on free atoms' orbitals, made orthogonal by Löwdin's method, and our own script averages over energy, so counts and shares are approximate.", "A shell's centre is the mean energy of the middle 80% of its filled states, over all its element's atoms, and its marks are the means around their 10% and 90% points. Its count includes its share of the bonds, so a formally empty shell has one too.", "Energies are from the valence-band top, and states are counted down to −17 eV. A shell may have gaps between its marks, so its centre is a mean and needn't be a level. Weight in a distant band can pull a mark far out, and the centre too.", "The shares of the highest filled and the lowest empty state are means over any states that are degenerate with them. Those within 0.3 eV can differ, since a flatter band nearby can outweigh that state.", "The rest of the states lies in shells that aren't named, such as most elements' outer s, or in no orbital, as between the atoms. Most metals' empty p shells aren't projected on, so their neighbours' counts and shares take in part of that weight.", "The empty d shell of Ca is projected on for the shares, and not for the counts.", "The d shell of Ca is wide enough to take in part of the neighbours' states, so its weight in the filled states can be too high.", "These states are calculated without spin–orbit coupling, which would split Br 4p.", "The remaining notes are on the crystal's structure and ground state.", "The gap in r²SCAN+rVV10 is typically 20 to 30% too narrow, by our tests."], "structure": {"cell": {"a": 11.709}, "sites": [["Ca", "24g", 0.125, 0.1159, 0.3659], ["P", "8a", 0.125, 0.125, 0.125], ["Br", "24h", 0.125, 0.3772, 0.8728]], "relaxed_in": "r²SCAN+rVV10", "starting_structure": "a guess, made by putting other elements into another crystal's structure, and relaxing or resizing it with learned potentials"}, "values": {"filled_shells": {"P 3p": {"electrons_per_atom": 5.0, "centre_eV": -0.58, "lower_mark_eV": -1.3, "upper_mark_eV": -0.1}, "Br 4p": {"electrons_per_atom": 5.7, "centre_eV": -3.46, "lower_mark_eV": -4.2, "upper_mark_eV": -2.8}}, "shares_within_0.3_eV_of_the_valence_band_top_percent": {"P 3p": 71, "Ca 3d": 23, "Br 4p": 2, "the rest": 3}, "shares_within_0.3_eV_of_the_conduction_band_bottom_percent": {"Ca 3d": 90, "Br 4p": 2, "the rest": 7}, "shares_of_the_highest_filled_state_percent": {"P 3p": 72, "Ca 3d": 22, "Br 4p": 3, "the rest": 3}, "shares_of_the_lowest_empty_state_percent": {"Ca 3d": 92, "Br 4p": 2, "the rest": 7}}, "ground_state": {"method": "r²SCAN+rVV10", "program": "our DFT code", "energy_above_hull_meV_per_atom": 0, "magnetic_order": "none"}, "notes_on_the_results": {"notes": ["The remaining notes are on the crystal's structure and ground state.", "An estimate puts this formula's other structure higher. It rests on a stored DFT result in ABINIT's r²SCAN, shifted by a fit to the scale of our DFT code's r²SCAN+rVV10. Only the shift depends on a structure that a learned potential relaxed."]}, "run_times": {"this_property": ["Our DFT code, r²SCAN+rVV10 single point with density of states, 2 runs (28 atoms, 3×3×3 k-mesh, 7×7×7 k-mesh for the density of states): 46 s to 2.5 min each on 16 vCPUs.", "Of these, the runs added for the analysis of the shells (methods run: r²SCAN+rVV10) used 39 vCPU-minutes.", "Of these, the runs added for the analysis of the band edges (methods run: r²SCAN+rVV10) used 12 vCPU-minutes.", "A calculation may also rest on runs that weren't added for it."]}}